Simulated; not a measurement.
{"formula": "YBi7Ti6O24", "space_group": "P1", "property": "elastic stiffness", "method": {"name": "r²SCAN, from the stresses under strains of about 1% with the atoms relaxed, at 0 K", "program": "dft", "known_error": "In our tests of r²SCAN on semiconductors and insulators without moments, the bulk modulus was typically 6% from the measured one (167 crystals), and the shear modulus 4%, mostly too high (57)."}, "notes": ["The constants are the independent ones, in Voigt's notation, with x along a and y in the plane of a and b.", "The first three moduli are a polycrystal's, as Hill's means of Reuss's and Voigt's bounds, and they give the sound speeds and the Debye temperature. The hydrostatic bulk modulus is a single crystal's, in the limit of zero pressure. The minimum conductivity is Cahill's estimate of what vibrations alone would carry in the same solid fully disordered, at high temperature, and isn't the crystal's.", "An elastically stable crystal can still have unstable vibrations.", "The values leave out spin–orbit coupling."], "values": {"bulk_modulus_GPa": 89.1, "shear_modulus_GPa": 55.4, "young_modulus_GPa": 138, "poisson_ratio": 0.24, "elastically_stable": true, "elastic_constants_GPa": {"C11": 221, "C12": 35.1, "C13": 72.0, "C22": 179, "C23": 50.9, "C33": 114, "C44": 51.5, "C55": 63.9, "C66": 55.1, "C14": 8.6, "C15": 1.8, "C16": -5.8, "C24": 7.0, "C25": 0.9, "C26": -4.2, "C34": 8.3, "C35": 1.5, "C36": -2.0, "C45": -0.6, "C46": -0.1, "C56": 3.6}, "density_g_per_cm3": 7.58, "hydrostatic_bulk_modulus_GPa": 85.9, "bulk_modulus_bounds_GPa": [85.9, 92.3], "shear_modulus_bounds_GPa": [52.8, 57.9], "universal_anisotropy_index": 0.55, "bulk_over_shear_modulus": 1.61, "young_moduli_along_x_y_z_GPa": [175, 156, 81.6], "linear_compressibilities_along_x_y_z_per_TPa": [2.1, 3.56, 5.99], "longitudinal_sound_speed_km_per_s": 4.63, "transverse_sound_speed_km_per_s": 2.7, "mean_sound_speed_km_per_s": 3.0, "debye_temperature_K": 381, "minimum_lattice_thermal_conductivity_W_per_m_K": 1.0}, "structure": {"cell": {"a": 5.376, "b": 5.434, "c": 16.879, "alpha": 80.74, "beta": 89.97, "gamma": 89.63}, "sites": [["Y", "1a", 0.0004, -0.0004, 0.0001], ["Bi", "1a", 0.0031, 0.1528, 0.7384], ["Bi", "1a", 0.0151, 0.8895, 0.2868], ["Bi", "1a", 0.4695, 0.3913, 0.2865], ["Bi", "1a", 0.4803, 0.6511, 0.737], ["Bi", "1a", 0.4812, 0.496, 0.0061], ["Bi", "1a", 0.5097, 0.7985, 0.441], ["Bi", "1a", 0.9759, 0.297, 0.4407], ["Ti", "1a", 0.4987, 0.8991, 0.1249], ["Ti", "1a", 0.496, 0.167, 0.6124], ["Ti", "1a", 0.4981, 0.0245, 0.8804], ["Ti", "1a", 0.979, 0.5262, 0.881], ["Ti", "1a", 0.9836, 0.3949, 0.1244], ["Ti", "1a", 0.9854, 0.6673, 0.6123], ["O", "1a", 0.0588, 0.3339, 0.2295], ["O", "1a", 0.0566, 0.5403, 0.7667], ["O", "1a", 0.1868, 0.7741, 0.9059], ["O", "1a", 0.1949, 0.6782, 0.0869], ["O", "1a", 0.2138, 0.3686, 0.6328], ["O", "1a", 0.2334, 0.5689, 0.3679], ["O", "1a", 0.2486, 0.0692, 0.3676], ["O", "1a", 0.2649, 0.8692, 0.6322], ["O", "1a", 0.2684, 0.1682, 0.0901], ["O", "1a", 0.2681, 0.2589, 0.9034], ["O", "1a", 0.4205, 0.0412, 0.766], ["O", "1a", 0.4232, 0.8295, 0.2304], ["O", "1a", 0.5322, 0.2167, 0.5093], ["O", "1a", 0.5817, 0.9156, 0.9947], ["O", "1a", 0.6801, 0.5737, 0.1242], ["O", "1a", 0.6821, 0.7023, 0.8637], ["O", "1a", 0.7289, 0.3995, 0.6488], ["O", "1a", 0.7331, 0.5703, 0.3676], ["O", "1a", 0.7498, 0.8982, 0.6498], ["O", "1a", 0.7502, 0.0702, 0.3682], ["O", "1a", 0.7893, 0.0787, 0.1233], ["O", "1a", 0.7889, 0.201, 0.8668], ["O", "1a", 0.909, 0.415, 0.9946], ["O", "1a", 0.9475, 0.7187, 0.5093]], "relaxed_in": "r²SCAN", "starting_structure": "a guess, made by putting other elements into another crystal's structure, and relaxing or resizing it with learned potentials"}, "ground_state": {"method": "r²SCAN", "program": "dft", "energy_above_hull_meV_per_atom": 1, "magnetic_order": "none"}, "notes_on_the_results": {"notes": ["The remaining notes are on the crystal's structure and ground state.", "Without spin–orbit coupling, a wide gap in r²SCAN of an oxide of Bi is typically within about 10% of the measured edge of absorption."]}, "run_times": {"this_property": ["r²SCAN relaxation in a fixed cell for the elastic constants, 13 runs (38 atoms, 48 k-points): from 44 s (1 step) to 6.8 min (9 steps) on 16 vCPUs, summing to 53 min."]}}